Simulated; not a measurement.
{"series": "Diffusion of B along the Σ5 (001) twist boundary of metals", "what_changes": "the host", "about": "These values are gathered from the members' own records, and the series may have further members that aren't given here. A pair of members is compared in the methods that have both. The methods disagree on it if two put it in opposite orders, each by more than any stated margin, and it's otherwise too close to tell if one is within that margin. Signs are counted likewise. A percentage is null where the mean size is within the margin. Agreement between methods doesn't show that they're right.", "quantities": [{"quantity": "activation energy in the easiest direction, in eV", "methods_and_checks": ["r²SCAN forms and saddles in the DFT code, from a learned potential's search, with the other methods as single points on those structures, scaled to their own lattices. They're at 0 K, with one defect in a small periodic cell. Each activation energy counts from the lowest state in its own cell, so a boundary that binds the mover can have a higher one than the crystal and still carry more. H, B, C, N and O were made to travel only as interstitials. This sort missed its lab check, of activation energies in metals. Differences between guests in one metal were off by 0.41 eV, or 148% of their measured size. Differences between metals' self-diffusion were off by 0.50 eV, or 54% of their measured size. Most guests' measurements are of the triple product, which includes segregation, and were compared with the route's top over the guest in the perfect crystal. The median of three of our higher-energy boundaries stood for a polycrystal. Each was taken in its easiest direction, though a real polycrystal needs the harder ones too."], "members": [{"member": "Mo (bcc)", "r²SCAN": 1.88, "PBEsol": 1.81, "RPBE": 1.77}, {"member": "Rh (fcc)", "note": "For B as an interstitial, at the boundary: in this narrow cell it can travel through its periodic image, by a closed row of displaced atoms or by leaving a part of itself behind, which is no lone defect's route. Such forms, and the hops whose proposed paths do so, were set aside. ", "r²SCAN": 1.32, "PBEsol": 1.41, "RPBE": 1.21}, {"member": "W (bcc)", "r²SCAN": 2.27, "PBEsol": 2.1, "RPBE": 1.99}, {"member": "Ir (fcc)", "note": "For B as an interstitial, at the boundary: in this narrow cell it can travel through its periodic image, by a closed row of displaced atoms or by leaving a part of itself behind, which is no lone defect's route. Such forms, and the hops whose proposed paths do so, were set aside. ", "r²SCAN": 1.81, "PBEsol": 1.85, "RPBE": 1.65}], "agreement": {"margin": 0.05, "all methods": {"on_each_member's_sign": {"agree": 4, "disagree": 0}, "on_each_pair's_order": {"agree": 5, "disagree": 0, "too_close_to_tell": 1}}, "PBEsol against r²SCAN": {"on_each_member's_sign": {"agree": 4, "disagree": 0}, "on_each_pair's_order": {"agree": 5, "disagree": 0, "too_close_to_tell": 1}, "mean_difference": -0.0275, "mean_absolute_difference_as_percent_of_the_mean_size": 5.1, "mean_absolute_difference_in_changes_between_members_as_percent_of_their_mean_size": 30.5}, "RPBE against r²SCAN": {"on_each_member's_sign": {"agree": 4, "disagree": 0}, "on_each_pair's_order": {"agree": 6, "disagree": 0}, "mean_difference": -0.165, "mean_absolute_difference_as_percent_of_the_mean_size": 9.1, "mean_absolute_difference_in_changes_between_members_as_percent_of_their_mean_size": 19.2}}}, {"quantity": "segregation energy of the lowest state, in eV (negative where it's bound)", "methods_and_checks": ["r²SCAN forms and saddles in the DFT code, from a learned potential's search, with the other methods as single points on those structures, scaled to their own lattices. They're at 0 K, with one defect in a small periodic cell. Each activation energy counts from the lowest state in its own cell, so a boundary that binds the mover can have a higher one than the crystal and still carry more. H, B, C, N and O were made to travel only as interstitials. This sort missed its lab check, of activation energies in metals. Differences between guests in one metal were off by 0.41 eV, or 148% of their measured size. Differences between metals' self-diffusion were off by 0.50 eV, or 54% of their measured size. Most guests' measurements are of the triple product, which includes segregation, and were compared with the route's top over the guest in the perfect crystal. The median of three of our higher-energy boundaries stood for a polycrystal. Each was taken in its easiest direction, though a real polycrystal needs the harder ones too."], "members": [{"member": "Mo (bcc)", "r²SCAN": -3.45, "PBEsol": -3.37, "RPBE": -3.17}, {"member": "Rh (fcc)", "note": "For B as an interstitial, at the boundary: in this narrow cell it can travel through its periodic image, by a closed row of displaced atoms or by leaving a part of itself behind, which is no lone defect's route. Such forms, and the hops whose proposed paths do so, were set aside. ", "r²SCAN": -0.95, "PBEsol": -1.1, "RPBE": -0.84}, {"member": "W (bcc)", "r²SCAN": -4.51, "PBEsol": -4.32, "RPBE": -4.06}, {"member": "Ir (fcc)", "note": "For B as an interstitial, at the boundary: in this narrow cell it can travel through its periodic image, by a closed row of displaced atoms or by leaving a part of itself behind, which is no lone defect's route. Such forms, and the hops whose proposed paths do so, were set aside. ", "r²SCAN": -1.37, "PBEsol": -1.49, "RPBE": -1.25}], "agreement": {"margin": 0.05, "all methods": {"on_each_member's_sign": {"agree": 4, "disagree": 0}, "on_each_pair's_order": {"agree": 6, "disagree": 0}}, "PBEsol against r²SCAN": {"on_each_member's_sign": {"agree": 4, "disagree": 0}, "on_each_pair's_order": {"agree": 6, "disagree": 0}, "mean_difference": 0.0, "mean_absolute_difference_as_percent_of_the_mean_size": 5.3, "mean_absolute_difference_in_changes_between_members_as_percent_of_their_mean_size": 9.6}, "RPBE against r²SCAN": {"on_each_member's_sign": {"agree": 4, "disagree": 0}, "on_each_pair's_order": {"agree": 6, "disagree": 0}, "mean_difference": 0.24, "mean_absolute_difference_as_percent_of_the_mean_size": 9.3, "mean_absolute_difference_in_changes_between_members_as_percent_of_their_mean_size": 9.2}}}, {"quantity": "activation energy in the easiest direction less the perfect crystal's, in eV", "methods_and_checks": ["r²SCAN forms and saddles in the DFT code, from a learned potential's search, with the other methods as single points on those structures, scaled to their own lattices. They're at 0 K, with one defect in a small periodic cell. Each activation energy counts from the lowest state in its own cell, so a boundary that binds the mover can have a higher one than the crystal and still carry more. H, B, C, N and O were made to travel only as interstitials. This sort missed its lab check, of activation energies in metals. Differences between guests in one metal were off by 0.41 eV, or 148% of their measured size. Differences between metals' self-diffusion were off by 0.50 eV, or 54% of their measured size. Most guests' measurements are of the triple product, which includes segregation, and were compared with the route's top over the guest in the perfect crystal. The median of three of our higher-energy boundaries stood for a polycrystal. Each was taken in its easiest direction, though a real polycrystal needs the harder ones too."], "members": [{"member": "Mo (bcc)", "r²SCAN": 0.59, "PBEsol": 0.57, "RPBE": 0.57}, {"member": "Rh (fcc)", "note": "For B as an interstitial, at the boundary: in this narrow cell it can travel through its periodic image, by a closed row of displaced atoms or by leaving a part of itself behind, which is no lone defect's route. Such forms, and the hops whose proposed paths do so, were set aside. ", "r²SCAN": -0.85, "PBEsol": -0.9, "RPBE": -0.83}, {"member": "W (bcc)", "r²SCAN": 0.57, "PBEsol": 0.5, "RPBE": 0.43}, {"member": "Ir (fcc)", "note": "For B as an interstitial, at the boundary: in this narrow cell it can travel through its periodic image, by a closed row of displaced atoms or by leaving a part of itself behind, which is no lone defect's route. Such forms, and the hops whose proposed paths do so, were set aside. ", "r²SCAN": -0.59, "PBEsol": -0.65, "RPBE": -0.61}], "agreement": {"margin": 0.05, "all methods": {"on_each_member's_sign": {"agree": 4, "disagree": 0}, "on_each_pair's_order": {"agree": 5, "disagree": 0, "too_close_to_tell": 1}}, "PBEsol against r²SCAN": {"on_each_member's_sign": {"agree": 4, "disagree": 0}, "on_each_pair's_order": {"agree": 5, "disagree": 0, "too_close_to_tell": 1}, "mean_difference": -0.05, "mean_absolute_difference_as_percent_of_the_mean_size": 7.7, "mean_absolute_difference_in_changes_between_members_as_percent_of_their_mean_size": 2.9}, "RPBE against r²SCAN": {"on_each_member's_sign": {"agree": 4, "disagree": 0}, "on_each_pair's_order": {"agree": 5, "disagree": 0, "too_close_to_tell": 1}, "mean_difference": -0.04, "mean_absolute_difference_as_percent_of_the_mean_size": 7.7, "mean_absolute_difference_in_changes_between_members_as_percent_of_their_mean_size": 8.8}}}, {"quantity": "activation energy of that mover's dilute flux in the easiest direction less the perfect crystal's, in eV (with the segregation energy counted)", "methods_and_checks": ["r²SCAN forms and saddles in the DFT code, from a learned potential's search, with the other methods as single points on those structures, scaled to their own lattices. They're at 0 K, with one defect in a small periodic cell. Each activation energy counts from the lowest state in its own cell, so a boundary that binds the mover can have a higher one than the crystal and still carry more. H, B, C, N and O were made to travel only as interstitials. This sort missed its lab check, of activation energies in metals. Differences between guests in one metal were off by 0.41 eV, or 148% of their measured size. Differences between metals' self-diffusion were off by 0.50 eV, or 54% of their measured size. Most guests' measurements are of the triple product, which includes segregation, and were compared with the route's top over the guest in the perfect crystal. The median of three of our higher-energy boundaries stood for a polycrystal. Each was taken in its easiest direction, though a real polycrystal needs the harder ones too."], "members": [{"member": "Mo (bcc)", "r²SCAN": -2.86, "PBEsol": -2.79, "RPBE": -2.61}, {"member": "Rh (fcc)", "note": "For B as an interstitial, at the boundary: in this narrow cell it can travel through its periodic image, by a closed row of displaced atoms or by leaving a part of itself behind, which is no lone defect's route. Such forms, and the hops whose proposed paths do so, were set aside. ", "r²SCAN": -1.8, "PBEsol": -2.0, "RPBE": -1.67}, {"member": "W (bcc)", "r²SCAN": -3.94, "PBEsol": -3.82, "RPBE": -3.63}, {"member": "Ir (fcc)", "note": "For B as an interstitial, at the boundary: in this narrow cell it can travel through its periodic image, by a closed row of displaced atoms or by leaving a part of itself behind, which is no lone defect's route. Such forms, and the hops whose proposed paths do so, were set aside. ", "r²SCAN": -1.96, "PBEsol": -2.14, "RPBE": -1.86}], "agreement": {"margin": 0.05, "all methods": {"on_each_member's_sign": {"agree": 4, "disagree": 0}, "on_each_pair's_order": {"agree": 6, "disagree": 0}}, "PBEsol against r²SCAN": {"on_each_member's_sign": {"agree": 4, "disagree": 0}, "on_each_pair's_order": {"agree": 6, "disagree": 0}, "mean_difference": -0.0475, "mean_absolute_difference_as_percent_of_the_mean_size": 5.4, "mean_absolute_difference_in_changes_between_members_as_percent_of_their_mean_size": 16.5}, "RPBE against r²SCAN": {"on_each_member's_sign": {"agree": 4, "disagree": 0}, "on_each_pair's_order": {"agree": 6, "disagree": 0}, "mean_difference": 0.198, "mean_absolute_difference_as_percent_of_the_mean_size": 7.5, "mean_absolute_difference_in_changes_between_members_as_percent_of_their_mean_size": 10.2}}}]}